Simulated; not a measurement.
{"formula": "Bi6MgO7(PO4)2", "space_group": "C2", "property": "effective masses", "method": {"name": "r²SCAN without spin–orbit coupling or phonons, as the bare bands' conductivity masses, averaged over each edge's carriers at 300 K", "program": "The DFT code and BoltzTraP2 26.3.1"}, "notes": ["A carrier's mass is the harmonic mean over directions.", "The distance to the next band is the least at one k-point, among the states within 0.1 eV of the edge.", "A density-of-states mass gives the effective density of states at 300 K, and can lie under the conductivity mass where a band isn't parabolic.", "Spin–orbit coupling on its heavy atoms can change the masses markedly.", "Coordinates of k are in the reciprocal axes of the conventional cell.", "The remaining notes are on the crystal's structure and ground state.", "With spin–orbit coupling a gap in r²SCAN is usually too narrow, so it needn't be nearer the real one than the gap without."], "caution": "Some of these results are doubtful; see the notes after them.", "structure": {"cell": {"a": 15.386, "b": 5.468, "c": 16.961, "beta": 104.05}, "sites": [["Bi", "4c", 0.0273, 0, 0.7416], ["Bi", "4c", 0.0306, 0.4316, 0.407], ["Bi", "4c", 0.068, 0.433, 0.9214], ["Bi", "4c", 0.0977, 0.9321, 0.0868], ["Bi", "4c", 0.1474, 0.4662, 0.2397], ["Bi", "4c", 0.21, 0.9065, 0.3896], ["Mg", "4c", 0.1831, 0.4687, 0.7588], ["P", "4c", 0.1374, 0.8426, 0.5857], ["P", "4c", 0.2133, 0.959, 0.893], ["O", "2a", 0, 0.2075, 0], ["O", "2a", 0, 0.713, 0], ["O", "4c", 0.0213, 0.1712, 0.1601], ["O", "4c", 0.0371, 0.6647, 0.1598], ["O", "4c", 0.0403, 0.8199, 0.5969], ["O", "4c", 0.0623, 0.363, 0.7053], ["O", "4c", 0.0957, 0.1501, 0.3394], ["O", "4c", 0.1031, 0.6349, 0.3404], ["O", "4c", 0.1486, 0.6929, 0.5117], ["O", "4c", 0.1611, 0.1106, 0.5778], ["O", "4c", 0.1718, 0.9642, 0.9659], ["O", "4c", 0.1695, 0.1724, 0.835], ["O", "4c", 0.1836, 0.4923, 0.0872], ["O", "4c", 0.189, 0.7166, 0.8448], ["O", "4c", 0.2081, 0.83, 0.262], ["O", "4c", 0.2003, 0.7231, 0.6633]], "relaxed_in": "r²SCAN", "starting_structure": "a guess, made by putting other elements into another crystal's structure, and relaxing or resizing it with learned potentials"}, "values": {"electron_mass_mₑ": 0.79, "electron_masses_by_direction_mₑ": {"along b": 0.47, "at 4° from the normal to the ab plane": 0.82, "at 4° from a": 2.3}, "electron_density_of_states_mass_mₑ": 0.9, "effective_density_of_conduction_states_at_300_K_per_cm3": 2.1e+19, "conduction_bottom_at": "zone-boundary point k = (0, 0, 0.5)", "distance_to_the_next_conduction_band_eV": 0.38, "hole_mass_mₑ": 15, "hole_masses_by_direction_mₑ": {"along b": 10, "at 6° from a": 14, "at 6° from the normal to the ab plane": 42}, "hole_density_of_states_mass_mₑ": 9.2, "effective_density_of_valence_states_at_300_K_per_cm3": 7e+20, "valence_top_at": "zone-boundary point k = (0, 0, 0.5)", "distance_to_the_next_valence_band_eV": 0.0}, "ground_state": {"method": "r²SCAN", "program": "dft", "energy_above_hull_meV_per_atom": 0, "magnetic_order": "none"}, "notes_on_the_results": {"notes": ["The remaining notes are on the crystal's structure and ground state.", "The ground state's band edges weren't searched for again with spin–orbit coupling, so its gap with that may be too wide.", "Without spin–orbit coupling, a wide gap in r²SCAN of an oxide of Bi is typically within about 10% of the measured edge of absorption."], "on_the_method": {"known_error": "We have no test on bands as narrow as its holes', whose masses depend strongly on the functional, and whose real carriers often hop as small polarons."}}, "run_times": {"this_property": ["r²SCAN single point with band energies, 5 runs (48 atoms, 25 k-points): from 35 s (bands at 30 k-points) to 5.5 min (bands at 320 k-points) on 16 vCPUs (AMD EPYC), summing to 17 min.", "BoltzTraP2, band interpolation and Boltzmann transport (48 atoms, 10 bands, 421 irreducible k-points): 5 s on 4 vCPUs (AMD EPYC).", "Together these used 4.6 vCPU-hours."]}}